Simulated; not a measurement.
{"series": "The ideal strength of diamond-cubic Si in tension along [1 0 0], by pressure", "what_changes": "the hydrostatic pressure", "about": "These values are gathered from the members' own records, and the series may have further members that aren't given here. A pair of members is compared in the methods that have both. The methods disagree on it if two put it in opposite orders, each by more than any stated margin, and it's otherwise too close to tell if one is within that margin. Signs are counted likewise. A percentage is null where the mean size is within the margin. Agreement between methods doesn't show that they're right.", "quantities": [{"quantity": "the peak stress, in GPa", "methods_and_checks": [{"for": ["-2 GPa", "4 GPa", "8 GPa"], "about": "The ideal strength is the first peak of the true stress against the engineering strain, along a path that keeps the cell's periodicity and the symmetry that the load leaves. It is an upper bound for a crystal with no defects, and real ones usually fail far below it. Each functional followed its own path in VASP 6.6.1 (a patched build), but any value of HSE06's is an estimate from a single point. Values of this sort haven't been checked against measurements."}, {"for": ["0 GPa"], "about": "The ideal strength is the first peak of the true stress against the engineering strain, along a path that keeps the cell's periodicity and the symmetry that the load leaves. It is an upper bound for a crystal with no defects, and real ones usually fail far below it. Each functional followed its own path in VASP 6.6.1 (a patched build), but any value of HSE06's is an estimate from a single point. On the cases calculated so far, the main method missed its check against published measurements, most of them taken from abstracts or at second hand: the limit in tension should be at least the strength of the best whiskers, nanowires and sheets, and was 2.4 times that at the median of 31 axes. But it was over 10% below in 5, mostly fcc metals along [1 1 0], whose measurements are themselves doubtful. Over all, the order was right in 84% of the pairs whose measurements differ by over 30%."}], "members": [{"member": "-2 GPa", "note": "HSE06's estimate is rough, since on its coarser k-mesh the same estimate of r²SCAN's own stress is 12% off.", "r2SCAN": 28.8, "PBEsol": 24.8, "RPBE": 24.2, "HSE06": 30.2}, {"member": "0 GPa", "note": "HSE06's estimate is rough, since on its coarser k-mesh the same estimate of r²SCAN's own stress is 9% off.", "r2SCAN": 30.6, "PBEsol": 25.7, "RPBE": 25.9, "HSE06": 31.1}, {"member": "4 GPa", "note": "HSE06's estimate is rough, since on its coarser k-mesh the same estimate of r²SCAN's own stress is 11% off.", "r2SCAN": 32.7, "PBEsol": 26.8, "RPBE": 28.0, "HSE06": 35.3}, {"member": "8 GPa", "note": "In r²SCAN the path becomes unstable at about 20.4% strain and 31.7 GPa, which is 94% of its highest stress, by a long elastic wave that runs along about (0.7, -0.7, 0) in x, y and z and moves the atoms along (0.7, 0.7, 0). Beyond that the crystal would leave this path. It may fail there, or turn into a less symmetric form that carries more, which wasn't followed. HSE06's estimate is rough, since on its coarser k-mesh the same estimate of r²SCAN's own stress is 13% off.", "r2SCAN": 33.7, "PBEsol": 27.0, "RPBE": 28.8, "HSE06": 37.8}], "agreement": {"margin": 0.2, "all methods": {"on_each_member's_sign": {"agree": 4, "disagree": 0}, "on_each_pair's_order": {"agree": 5, "disagree": 0, "too_close_to_tell": 1}}, "PBEsol against r2SCAN": {"on_each_member's_sign": {"agree": 4, "disagree": 0}, "on_each_pair's_order": {"agree": 5, "disagree": 0, "too_close_to_tell": 1}, "mean_difference": -5.38, "mean_absolute_difference_as_percent_of_the_mean_size": 17.1, "mean_absolute_difference_in_changes_between_members_as_percent_of_their_mean_size": 54.2}, "RPBE against r2SCAN": {"on_each_member's_sign": {"agree": 4, "disagree": 0}, "on_each_pair's_order": {"agree": 6, "disagree": 0}, "mean_difference": -4.73, "mean_absolute_difference_as_percent_of_the_mean_size": 15.0, "mean_absolute_difference_in_changes_between_members_as_percent_of_their_mean_size": 5.4}, "HSE06 against r2SCAN": {"on_each_member's_sign": {"agree": 4, "disagree": 0}, "on_each_pair's_order": {"agree": 6, "disagree": 0}, "mean_difference": 2.15, "mean_absolute_difference_as_percent_of_the_mean_size": 6.8, "mean_absolute_difference_in_changes_between_members_as_percent_of_their_mean_size": 71.4}}}, {"quantity": "the strain at the peak, in per cent", "methods_and_checks": [{"for": ["-2 GPa", "4 GPa", "8 GPa"], "about": "The ideal strength is the first peak of the true stress against the engineering strain, along a path that keeps the cell's periodicity and the symmetry that the load leaves. It is an upper bound for a crystal with no defects, and real ones usually fail far below it. Each functional followed its own path in VASP 6.6.1 (a patched build), but any value of HSE06's is an estimate from a single point. Values of this sort haven't been checked against measurements."}, {"for": ["0 GPa"], "about": "The ideal strength is the first peak of the true stress against the engineering strain, along a path that keeps the cell's periodicity and the symmetry that the load leaves. It is an upper bound for a crystal with no defects, and real ones usually fail far below it. Each functional followed its own path in VASP 6.6.1 (a patched build), but any value of HSE06's is an estimate from a single point. On the cases calculated so far, the main method missed its check against published measurements, most of them taken from abstracts or at second hand: the limit in tension should be at least the strength of the best whiskers, nanowires and sheets, and was 2.4 times that at the median of 31 axes. But it was over 10% below in 5, mostly fcc metals along [1 1 0], whose measurements are themselves doubtful. Over all, the order was right in 84% of the pairs whose measurements differ by over 30%."}], "members": [{"member": "-2 GPa", "note": "HSE06's estimate is rough, since on its coarser k-mesh the same estimate of r²SCAN's own stress is 12% off.", "r2SCAN": 27.5, "PBEsol": 25.0, "RPBE": 27.5}, {"member": "0 GPa", "note": "HSE06's estimate is rough, since on its coarser k-mesh the same estimate of r²SCAN's own stress is 9% off.", "r2SCAN": 27.5, "PBEsol": 25.0, "RPBE": 27.5}, {"member": "4 GPa", "note": "HSE06's estimate is rough, since on its coarser k-mesh the same estimate of r²SCAN's own stress is 11% off.", "r2SCAN": 25.0, "PBEsol": 22.5, "RPBE": 25.0}, {"member": "8 GPa", "note": "In r²SCAN the path becomes unstable at about 20.4% strain and 31.7 GPa, which is 94% of its highest stress, by a long elastic wave that runs along about (0.7, -0.7, 0) in x, y and z and moves the atoms along (0.7, 0.7, 0). Beyond that the crystal would leave this path. It may fail there, or turn into a less symmetric form that carries more, which wasn't followed. HSE06's estimate is rough, since on its coarser k-mesh the same estimate of r²SCAN's own stress is 13% off.", "r2SCAN": 23.8, "PBEsol": 21.0, "RPBE": 22.5}], "agreement": {"margin": 2.0, "all methods": {"on_each_member's_sign": {"agree": 4, "disagree": 0}, "on_each_pair's_order": {"agree": 4, "disagree": 0, "too_close_to_tell": 2}}, "PBEsol against r2SCAN": {"on_each_member's_sign": {"agree": 4, "disagree": 0}, "on_each_pair's_order": {"agree": 4, "disagree": 0, "too_close_to_tell": 2}, "mean_difference": -2.58, "mean_absolute_difference_as_percent_of_the_mean_size": 9.9, "mean_absolute_difference_in_changes_between_members_as_percent_of_their_mean_size": 6.6}, "RPBE against r2SCAN": {"on_each_member's_sign": {"agree": 4, "disagree": 0}, "on_each_pair's_order": {"agree": 4, "disagree": 0, "too_close_to_tell": 2}, "mean_difference": -0.325, "mean_absolute_difference_as_percent_of_the_mean_size": 1.3, "mean_absolute_difference_in_changes_between_members_as_percent_of_their_mean_size": 28.7}}}]}